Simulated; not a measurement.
{"material": "P4₂/mnm TiO₂(100) on Fm-3m CrN(100)", "family": "junctions of semiconductors and insulators", "design": {"substrate": "CrN", "film": "TiO2", "fit": 1}, "method": "One abrupt interface between two stoichiometric slabs in vacuum, at 0 K, with the film strained to the substrate. Indices are on the axes of each space group's standard setting. Each crystal was relaxed beforehand in r²SCAN+rVV10 in VASP. The learned potential PET-MAD ranked its faces and endings, and with D3 chose the arrangement, and but for magnetic metals and some other magnets set the film's thinning and inner displacements and each slab's far face, which DFT holds as they are. r²SCAN+rVV10 in our DFT code (PAW, 480 eV, dipole correction) relaxed up to 6 Å on each side of the interface, and the same atoms of each slab alone, for up to three pairs of endings. The values are those of the pair with the highest work of separation less the cost of its two cuts, which is the potential's less what the bare slabs gain in DFT. Band edges are those of the unstrained bulk crystals in HSE06, plus any spin–orbit shift from r²SCAN in VASP, lined up by the atoms' potentials in each slab's middle, and followed to the interface along any field there.", "check_against_measurements": {"summary": "The valence offsets were compared with published measurements on 103 pairs, whatever face was measured, and the conduction offsets on 40, many of them derived from measured gaps. They were 0.91 and 0.93 eV off (root mean square). Half of the valence offsets were within 0.38 eV, but 19 missed by over 1 eV, and the worst by 3.9 eV. Sorted afterwards, those with a face that is said to be made neutral by a partly filled plane, or with a warning of a field, did no better than predicting no change, and those with a gap of over 6 eV were about 1.2 eV off. The work and the dipole are unchecked. About a fifth of the library was added after this comparison: most of its magnets, ordered alloys and semimetals, every crystal of over 24 atoms, and those with Pr, Nd or a noble gas.", "properties": {"valence offset": {"bar": "missed, with a mean error in a change of 0.92 eV, against a bar of 0.35 and 1.76 for predicting no change", "least_change_taken_as_resolved": "0.95 eV"}, "conduction offset": {"bar": "missed, with a mean error in a change of 0.70 eV, against a bar of 0.35 and 1.42 for predicting no change", "least_change_taken_as_resolved": "0.95 eV"}}}, "known_limit": "Our DFT code often warns that a k-mesh, which is shifted off Γ, lacks the crystal's symmetry. For 107 bulk crystals with that warning, the HSE06 gaps were within 0.1 eV of VASP's. Its effect on the slabs is untested.", "warnings": ["Real CrN has another antiferromagnetic order than this one.", "HSE06 can miss a magnet's gap by over 1 eV. It makes those of iron(III)'s and chromium(III)'s oxides too wide, and those of manganese(II)'s compounds too narrow.", "Nothing tests how far the two crystals would react in time, or whether this interface could be grown. Other faces, endings or oxygen contents can give very different values."], "caution": "Some of these results are doubtful; see the notes after them.", "substrate": {"formula": "CrN", "space_group": "Fm-3m", "lattice_lengths_A": [4.15, 4.15, 4.15], "face": "(100)", "cells_in_the_ending": 1, "outer_planes_before_relaxing": "Cr₂N₂, Cr₂N₂ at 2.1 Å", "on_the_relaxed_bare_face": "each element's outermost atom lies at a depth of 0.0 Å for N and 0.1 Å for Cr", "space_group_note": "The group is that without the spins. The cell was relaxed in a magnetic order of lower symmetry.", "hse06_gap_eV": 1.62, "r2scan_rvv10_gap_without_spin_orbit_coupling_eV": 0.29, "spin_orbit_coupling_included": false, "bare_ionisation_energy_eV": 4.92, "bare_electron_affinity_eV": 3.3}, "film": {"formula": "TiO2", "space_group": "P4_2/mnm", "lattice_lengths_A": [4.587, 4.587, 2.957], "face": "(100)", "cells_in_the_ending": 1, "outer_planes_before_relaxing": "O, Ti at 0.9 Å, O at 1.8 Å, O at 2.3 Å", "on_the_relaxed_bare_face": "each element's outermost atom lies at a depth of 0.0 Å for O and 1.0 Å for Ti", "note": "The lattice lengths are the unstrained crystal's, and the bare levels the strained film's.", "hse06_gap_eV": 3.37, "r2scan_rvv10_gap_without_spin_orbit_coupling_eV": 2.21, "spin_orbit_coupling_included": false, "bare_ionisation_energy_eV": 8.43, "bare_electron_affinity_eV": 5.05}, "fit": "4 cells of TiO₂(100) on 3 of CrN(100), with [001] along [01-1], in 51.6 Å² and 228 atoms; the film is strained by −2.4% and −2.5% in the plane and +3.0% along its normal", "values": {"valence_offset_eV": -1.97, "conduction_offset_eV": -0.21, "work_of_separation_J_per_m2": 1.62, "shortest_distance_across_A": 1.93, "interface_dipole_eV": 1.53, "alignment": "staggered (type II), with the lower conduction edge in TiO₂ and the higher valence edge in CrN"}, "standard_errors": {}, "definitions": {"valence_offset_eV": "The film's valence edge less the substrate's.", "conduction_offset_eV": "The film's conduction edge less the substrate's.", "work_of_separation_J_per_m2": "The energy to part the interface into two relaxed slabs, with the film still strained.", "shortest_distance_across_A": "The shortest distance between an atom of the substrate and one of the film.", "interface_dipole_eV": "How far joining raises the film's levels against the substrate's, from where a common vacuum level puts them."}, "search": ["the learned potential PET-MAD, with D3's dispersion, relaxed 32 placings, and has a work of separation of 1.53 J/m² for this one", "CrN ends, before relaxing and in one cell of its face, in Cr₂N₂, Cr₂N₂ at 2.1 Å", "TiO₂ ends, before relaxing and in one cell of its face, in O, Ti at 0.9 Å, O at 1.8 Å, O at 2.3 Å", "the potential has no spin, and was given Al in place of Cr", "in the search, magnetic CrN kept its bulk's structure throughout"], "other_endings": [], "bonding": "shortest distance across 1.93 Å (O–Cr, the film's atom first); contacts within 1.17 times their covalent radii and 0.7 Å of both atoms' shortest: O–Cr 9.7 per nm² at 1.93–2.13 Å, Ti–N 3.9 per nm² at 2.06–2.07 Å", "magnetism": ["bulk CrN is antiferromagnetic, with 2.8 µB on Cr, which came lowest from 3 collinear starts in VASP's r²SCAN before it was relaxed, by 23 meV for each magnetic atom; longer and non-collinear orders weren't tried, and the real crystal's may differ", "in our DFT code's spheres, which differ from VASP's, its magnetic atoms nearest the interface have 2.2 to 2.4 µB on Cr, against 2.3 µB on Cr at the bare face; inside the slab they have 2.3 to 2.4 µB on Cr", "CrN's cells are counted as magnetic ones, and its slab's moments needn't cancel", "with spins started as in the bulk, the joined cell has −0.3 µB, and its parts 0.0"], "moments_of_the_structures_atoms_bohr_magnetons": [2.42, -0.0, -2.42, 0.0, 2.35, 0.04, -2.35, -0.04, 2.37, -0.0, -2.37, 0.0, 2.36, -0.0, -2.36, 0.0, 2.36, 0.0, -2.36, -0.0, 2.36, 0.0, -2.36, -0.0, 2.36, 0.0, -2.36, -0.0, 2.33, 0.01, -2.33, -0.0, 2.33, 0.01, -2.33, -0.0, 2.26, 0.01, -2.27, -0.0, 2.37, 0.02, -2.26, -0.0, 2.42, -0.0, -2.42, 0.0, 2.35, 0.04, -2.35, -0.04, 2.36, -0.0, -2.36, 0.0, 2.36, -0.0, -2.36, 0.0, 2.36, 0.0, -2.36, -0.0, 2.36, 0.0, -2.36, -0.0, 2.37, 0.0, -2.37, -0.0, 2.33, 0.0, -2.33, 0.0, 2.35, 0.01, -2.35, -0.01, 2.26, 0.0, -2.25, -0.0, 2.22, 0.02, -2.21, -0.01, 2.42, -0.0, -2.42, 0.0, 2.35, 0.04, -2.35, -0.04, 2.37, -0.0, -2.37, 0.0, 2.36, -0.0, -2.36, 0.0, 2.36, 0.0, -2.36, -0.0, 2.36, 0.0, -2.36, -0.0, 2.37, -0.0, -2.37, 0.0, 2.37, 0.0, -2.37, 0.0, 2.35, -0.01, -2.36, 0.01, 2.35, -0.01, -2.35, 0.03, 2.26, 0.01, -2.25, 0.0, -0.0, -0.0, -0.0, 0.0, -0.0, 0.0, 0.0, -0.0, 0.0, 0.0, -0.0, 0.0, -0.0, -0.0, 0.0, 0.0, -0.0, 0.0, 0.0, -0.0, 0.0, 0.0, -0.01, -0.0, -0.0, -0.0, 0.0, 0.0, -0.0, 0.0, -0.0, -0.0, 0.0, 0.0, -0.0, 0.0, 0.0, -0.0, 0.0, 0.0, -0.01, 0.0, 0.0, -0.21, 0.0, 0.01, -0.0, 0.01, -0.0, -0.0, -0.0, 0.0, -0.0, 0.0, 0.0, -0.0, 0.0, 0.0, -0.0, 0.0, -0.0, -0.01, 0.0, 0.0, -0.0, 0.0, 0.0, -0.0, -0.0, -0.0, -0.01, 0.01, 0.0, -0.0, 0.0, 0.0, -0.0, 0.0, -0.0, -0.0, 0.0, 0.0, -0.0, 0.0, 0.0, -0.0, 0.0, 0.0, -0.01, 0.0, 0.0, -0.03, 0.0, 0.01, -0.01, -0.01], "structure": {"cell_A": [[0.0, 5.765, 0.0], [-8.956, 0.0, 0.0], [0.0, 0.0, 56.0]], "symbols": "Cr N Cr N Cr N Cr N Cr N Cr N Cr N Cr N Cr N Cr N Cr N Cr N Cr N Cr N Cr N Cr N Cr N Cr N Cr N Cr N Cr N Cr N Cr N Cr N Cr N Cr N Cr N Cr N Cr N Cr N Cr N Cr N Cr N Cr N Cr N Cr N Cr N Cr N Cr N Cr N Cr N Cr N Cr N Cr N Cr N Cr N Cr N Cr N Cr N Cr N Cr N Cr N Cr N Cr N Cr N Cr N Cr N Cr N Cr N Cr N Cr N Cr N Cr N Cr N Cr N Cr N O Ti O O Ti O O Ti O O Ti O O Ti O O Ti O O Ti O O Ti O O Ti O O Ti O O Ti O O Ti O O Ti O O Ti O O Ti O O Ti O O Ti O O Ti O O Ti O O Ti O O Ti O O Ti O O Ti O O Ti O O Ti O O Ti O O Ti O O Ti O O Ti O O Ti O O Ti O O Ti O", "substrate_atoms": 132, "positions_from_the_learned_potential_A": [[-2.99, 1.84, 7.55], [-4.48, 3.28, 7.55], [-2.99, 4.72, 7.55], [-4.48, 0.4, 7.55], [-4.48, 3.38, 9.62], [-2.99, 4.83, 9.62], [-4.48, 0.5, 9.62], [-2.99, 1.94, 9.62], [-2.99, 4.93, 11.7], [-4.48, 0.61, 11.7], [-2.99, 2.05, 11.7], [-4.48, 3.49, 11.7], [-4.48, 0.71, 13.77], [-2.99, 2.15, 13.77], [-4.48, 3.59, 13.77], [-2.99, 5.03, 13.77], [-2.99, 2.26, 15.84], [-4.48, 3.7, 15.84], [-2.99, 5.14, 15.84], [-4.48, 0.82, 15.84], [-4.48, 3.8, 17.91], [-2.99, 5.24, 17.91], [-4.48, 0.92, 17.91], [-2.99, 2.36, 17.91], [-2.99, 5.35, 19.98], [-4.48, 1.02, 19.98], [-2.99, 2.47, 19.98], [-4.48, 3.91, 19.98], [-4.48, 1.13, 22.06], [-2.99, 2.57, 22.06], [-4.48, 4.01, 22.06], [-2.99, 5.45, 22.06], [-2.99, 2.67, 24.13], [-4.48, 4.12, 24.13], [-2.99, 5.56, 24.13], [-4.48, 1.23, 24.13], [-4.48, 4.22, 26.2], [-2.99, 5.66, 26.2], [-4.48, 1.34, 26.2], [-2.99, 2.78, 26.2], [-5.97, -0.0, 28.27], [-4.48, 1.44, 28.27], [-5.97, 2.88, 28.27], [-4.48, 4.32, 28.27], [-0.0, 1.84, 7.55], [-1.49, 3.28, 7.55], [-0.0, 4.72, 7.55], [-1.49, 0.4, 7.55], [-1.49, 3.38, 9.62], [-0.0, 4.83, 9.62], [-1.49, 0.5, 9.62], [-0.0, 1.94, 9.62], [-0.0, 4.93, 11.7], [-1.49, 0.61, 11.7], [-0.0, 2.05, 11.7], [-1.49, 3.49, 11.7], [-1.49, 0.71, 13.77], [-0.0, 2.15, 13.77], [-1.49, 3.59, 13.77], [-0.0, 5.03, 13.77], [-0.0, 2.26, 15.84], [-1.49, 3.7, 15.84], [-0.0, 5.14, 15.84], [-1.49, 0.82, 15.84], [-1.49, 3.8, 17.91], [-0.0, 5.24, 17.91], [-1.49, 0.92, 17.91], [-0.0, 2.36, 17.91], [-0.0, 5.35, 19.98], [-1.49, 1.02, 19.98], [-0.0, 2.47, 19.98], [-1.49, 3.91, 19.98], [-1.49, 1.13, 22.06], [-0.0, 2.57, 22.06], [-1.49, 4.01, 22.06], [-0.0, 5.45, 22.06], [-0.0, 2.67, 24.13], [-1.49, 4.12, 24.13], [0.0, 5.56, 24.13], [-1.49, 1.23, 24.13], [-1.49, 4.22, 26.2], [0.0, 5.66, 26.2], [-1.49, 1.34, 26.2], [-0.0, 2.78, 26.2], [-2.99, -0.0, 28.27], [-1.49, 1.44, 28.27], [-2.99, 2.88, 28.27], [-1.49, 4.32, 28.27], [-5.97, 1.84, 7.55], [-7.46, 3.28, 7.55], [-5.97, 4.72, 7.55], [-7.46, 0.4, 7.55], [-7.46, 3.38, 9.62], [-5.97, 4.83, 9.62], [-7.46, 0.5, 9.62], [-5.97, 1.94, 9.62], [-5.97, 4.93, 11.7], [-7.46, 0.61, 11.7], [-5.97, 2.05, 11.7], [-7.46, 3.49, 11.7], [-7.46, 0.71, 13.77], [-5.97, 2.15, 13.77], [-7.46, 3.59, 13.77], [-5.97, 5.03, 13.77], [-5.97, 2.26, 15.84], [-7.46, 3.7, 15.84], [-5.97, 5.14, 15.84], [-7.46, 0.82, 15.84], [-7.46, 3.8, 17.91], [-5.97, 5.24, 17.91], [-7.46, 0.92, 17.91], [-5.97, 2.36, 17.91], [-5.97, 5.35, 19.98], [-7.46, 1.02, 19.98], [-5.97, 2.47, 19.98], [-7.46, 3.91, 19.98], [-7.46, 1.13, 22.06], [-5.97, 2.57, 22.06], [-7.46, 4.01, 22.06], [-5.97, 5.45, 22.06], [-5.97, 2.67, 24.13], [-7.46, 4.12, 24.13], [-5.97, 5.56, 24.13], [-7.46, 1.23, 24.13], [-7.46, 4.22, 26.2], [-5.97, 5.66, 26.2], [-7.46, 1.34, 26.2], [-5.97, 2.78, 26.2], [0.0, 0.0, 28.27], [-7.46, 1.44, 28.27], [-8.96, 2.88, 28.27], [-7.46, 4.32, 28.27], [-0.71, 1.43, 48.45], [-0.17, 2.87, 47.46], [-7.93, 1.43, 46.71], [-1.31, 2.87, 46.02], [-2.37, 1.43, 45.18], [-7.71, 2.87, 44.3], [-0.99, 1.43, 43.69], [-0.1, 2.87, 42.8], [-8.15, 1.43, 41.9], [-1.43, 2.87, 41.33], [-2.34, 1.43, 40.44], [-7.73, 2.86, 39.54], [-1.01, 1.43, 38.97], [-0.1, 2.87, 38.07], [-8.15, 1.43, 37.18], [-1.43, 2.87, 36.61], [-2.34, 1.43, 35.71], [-7.72, 2.87, 34.82], [-0.96, 1.42, 34.29], [-0.13, 2.87, 33.41], [-8.14, 1.41, 32.4], [-1.51, 2.87, 32.07], [-2.46, 1.42, 31.19], [-8.67, 2.87, 30.12], [-5.19, 1.43, 48.45], [-4.65, 2.87, 47.46], [-3.45, 1.43, 46.71], [-5.79, 2.87, 46.02], [-6.85, 1.43, 45.18], [-3.23, 2.87, 44.3], [-5.47, 1.43, 43.69], [-4.58, 2.87, 42.8], [-3.67, 1.43, 41.9], [-5.91, 2.87, 41.33], [-6.82, 1.43, 40.44], [-3.25, 2.86, 39.54], [-5.49, 1.43, 38.97], [-4.58, 2.87, 38.07], [-3.67, 1.43, 37.18], [-5.91, 2.87, 36.61], [-6.82, 1.43, 35.71], [-3.19, 2.87, 34.86], [-5.67, 1.44, 33.98], [-5.21, 2.87, 32.73], [-3.99, 1.43, 32.27], [-6.23, 2.87, 31.17], [-7.55, 1.39, 30.53], [-3.03, 2.87, 30.15], [-0.71, 4.31, 48.45], [-0.17, 5.75, 47.46], [-7.93, 4.31, 46.71], [-1.31, 5.75, 46.02], [-2.37, 4.31, 45.18], [-7.71, 5.76, 44.3], [-0.99, 4.31, 43.69], [-0.1, 5.75, 42.8], [-8.15, 4.32, 41.9], [-1.43, 5.75, 41.33], [-2.34, 4.31, 40.44], [-7.73, 5.75, 39.54], [-1.01, 4.31, 38.97], [-0.1, 5.75, 38.07], [-8.15, 4.32, 37.18], [-1.43, 5.75, 36.61], [-2.34, 4.31, 35.71], [-7.73, 5.75, 34.83], [-0.96, 4.32, 34.29], [-0.07, 5.76, 33.37], [-8.14, 4.33, 32.4], [-1.58, 5.75, 32.15], [-2.47, 4.31, 31.17], [-8.78, 5.75, 30.2], [-5.19, 4.31, 48.45], [-4.65, 5.75, 47.46], [-3.45, 4.31, 46.71], [-5.79, 5.75, 46.02], [-6.85, 4.31, 45.18], [-3.23, 5.76, 44.3], [-5.47, 4.31, 43.69], [-4.58, 5.75, 42.8], [-3.67, 4.32, 41.9], [-5.91, 5.75, 41.33], [-6.82, 4.31, 40.44], [-3.25, 5.75, 39.54], [-5.49, 4.31, 38.97], [-4.58, 5.75, 38.07], [-3.67, 4.32, 37.18], [-5.91, 5.75, 36.61], [-6.82, 4.31, 35.71], [-3.32, 5.75, 34.76], [-5.68, 4.29, 33.98], [-4.58, 5.75, 33.51], [-3.99, 4.31, 32.26], [-6.27, 5.76, 30.34], [-7.55, 4.35, 30.53], [-3.0, 5.75, 30.14]], "relaxed_positions_A": [[-2.99, 1.84, 7.55], [-4.48, 3.28, 7.55], [-2.99, 4.72, 7.55], [-4.48, 0.4, 7.55], [-4.48, 3.38, 9.62], [-2.99, 4.83, 9.62], [-4.48, 0.5, 9.62], [-2.99, 1.94, 9.62], [-2.99, 4.93, 11.7], [-4.48, 0.61, 11.7], [-2.99, 2.05, 11.7], [-4.48, 3.49, 11.7], [-4.48, 0.71, 13.77], [-2.99, 2.15, 13.77], [-4.48, 3.59, 13.77], [-2.99, 5.03, 13.77], [-2.99, 2.26, 15.84], [-4.48, 3.7, 15.84], [-2.99, 5.14, 15.84], [-4.48, 0.82, 15.84], [-4.48, 3.8, 17.91], [-2.99, 5.24, 17.91], [-4.48, 0.92, 17.91], [-2.99, 2.36, 17.91], [-2.99, 5.35, 19.98], [-4.48, 1.02, 19.98], [-2.99, 2.47, 19.98], [-4.48, 3.91, 19.98], [-4.48, 1.13, 22.06], [-2.99, 2.57, 22.06], [-4.48, 4.01, 22.06], [-2.99, 5.45, 22.06], [-2.98, 2.66, 24.12], [-4.48, 4.11, 24.09], [-2.98, 5.55, 24.12], [-4.48, 1.23, 24.09], [-4.47, 4.23, 26.18], [-2.98, 5.66, 26.16], [-4.47, 1.33, 26.18], [-2.98, 2.78, 26.16], [-5.91, -0.0, 28.34], [-4.47, 1.45, 28.17], [-5.86, 2.88, 28.22], [-4.47, 4.32, 28.17], [0.0, 1.84, 7.55], [-1.49, 3.28, 7.55], [0.0, 4.72, 7.55], [-1.49, 0.4, 7.55], [-1.49, 3.38, 9.62], [0.0, 4.83, 9.62], [-1.49, 0.5, 9.62], [0.0, 1.94, 9.62], [0.0, 4.93, 11.7], [-1.49, 0.61, 11.7], [0.0, 2.05, 11.7], [-1.49, 3.49, 11.7], [-1.49, 0.71, 13.77], [0.0, 2.15, 13.77], [-1.49, 3.59, 13.77], [0.0, 5.03, 13.77], [0.0, 2.26, 15.84], [-1.49, 3.7, 15.84], [0.0, 5.14, 15.84], [-1.49, 0.82, 15.84], [-1.49, 3.8, 17.91], [0.0, 5.24, 17.91], [-1.49, 0.92, 17.91], [0.0, 2.36, 17.91], [0.0, 5.35, 19.98], [-1.49, 1.02, 19.98], [0.0, 2.47, 19.98], [-1.49, 3.91, 19.98], [-1.49, 1.13, 22.06], [0.0, 2.57, 22.06], [-1.49, 4.01, 22.06], [0.0, 5.45, 22.06], [0.0, 2.67, 24.13], [-1.49, 4.12, 24.08], [0.0, 5.55, 24.13], [-1.49, 1.23, 24.09], [-1.49, 4.21, 26.18], [0.02, 5.66, 26.2], [-1.49, 1.33, 26.18], [0.02, 2.78, 26.19], [-2.98, 0.02, 28.21], [-1.49, 1.44, 28.16], [-2.98, 2.9, 28.22], [-1.49, 4.34, 28.16], [-5.97, 1.84, 7.55], [-7.46, 3.28, 7.55], [-5.97, 4.72, 7.55], [-7.46, 0.4, 7.55], [-7.46, 3.38, 9.62], [-5.97, 4.83, 9.62], [-7.46, 0.5, 9.62], [-5.97, 1.94, 9.62], [-5.97, 4.93, 11.7], [-7.46, 0.61, 11.7], [-5.97, 2.05, 11.7], [-7.46, 3.49, 11.7], [-7.46, 0.71, 13.77], [-5.97, 2.15, 13.77], [-7.46, 3.59, 13.77], [-5.97, 5.03, 13.77], [-5.97, 2.26, 15.84], [-7.46, 3.7, 15.84], [-5.97, 5.14, 15.84], [-7.46, 0.82, 15.84], [-7.46, 3.8, 17.91], [-5.97, 5.24, 17.91], [-7.46, 0.92, 17.91], [-5.97, 2.36, 17.91], [-5.97, 5.35, 19.98], [-7.46, 1.02, 19.98], [-5.97, 2.47, 19.98], [-7.46, 3.91, 19.98], [-7.46, 1.13, 22.06], [-5.97, 2.57, 22.06], [-7.46, 4.01, 22.06], [-5.97, 5.45, 22.06], [-5.97, 2.68, 24.12], [-7.46, 4.12, 24.15], [-5.97, 5.55, 24.14], [-7.46, 1.23, 24.15], [-7.46, 4.23, 26.23], [-5.97, 5.66, 26.24], [-7.46, 1.34, 26.22], [-5.98, 2.77, 26.24], [-0.05, 0.02, 28.26], [-7.43, 1.45, 28.39], [-9.0, 2.9, 28.24], [-7.43, 4.3, 28.39], [-0.72, 1.43, 48.48], [-0.18, 2.87, 47.49], [-7.94, 1.44, 46.73], [-1.32, 2.88, 46.04], [-2.38, 1.44, 45.21], [-7.72, 2.88, 44.32], [-1.0, 1.44, 43.71], [-0.11, 2.87, 42.82], [-8.16, 1.44, 41.93], [-1.44, 2.88, 41.36], [-2.35, 1.43, 40.46], [-7.74, 2.87, 39.57], [-1.02, 1.43, 39.0], [-0.11, 2.87, 38.1], [-8.16, 1.44, 37.2], [-1.44, 2.88, 36.64], [-2.35, 1.43, 35.74], [-7.75, 2.88, 34.87], [-0.98, 1.42, 34.34], [-0.13, 2.88, 33.42], [-8.19, 1.43, 32.44], [-1.62, 2.88, 32.19], [-2.53, 1.44, 31.28], [-8.8, 2.87, 30.18], [-5.2, 1.43, 48.48], [-4.66, 2.87, 47.49], [-3.46, 1.44, 46.73], [-5.8, 2.88, 46.04], [-6.86, 1.44, 45.21], [-3.24, 2.88, 44.32], [-5.48, 1.44, 43.71], [-4.59, 2.87, 42.82], [-3.68, 1.44, 41.93], [-5.92, 2.88, 41.36], [-6.83, 1.43, 40.46], [-3.26, 2.87, 39.57], [-5.5, 1.43, 39.0], [-4.59, 2.87, 38.1], [-3.68, 1.44, 37.2], [-5.92, 2.88, 36.64], [-6.83, 1.43, 35.74], [-3.22, 2.88, 34.91], [-5.71, 1.45, 34.05], [-5.31, 2.88, 32.73], [-4.08, 1.42, 32.26], [-6.29, 2.87, 31.14], [-7.6, 1.4, 30.45], [-2.98, 2.88, 30.16], [-0.72, 4.32, 48.48], [-0.18, 5.76, 47.49], [-7.94, 4.32, 46.73], [-1.32, 5.76, 46.04], [-2.38, 4.32, 45.21], [-7.72, 5.76, 44.32], [-1.0, 4.32, 43.71], [-0.11, 5.76, 42.82], [-8.16, 4.32, 41.93], [-1.44, 5.76, 41.36], [-2.35, 4.31, 40.46], [-7.74, 5.75, 39.57], [-1.02, 4.31, 39.0], [-0.11, 5.76, 38.1], [-8.16, 4.32, 37.2], [-1.44, 5.76, 36.64], [-2.35, 4.31, 35.74], [-7.75, 5.76, 34.88], [-0.98, 4.33, 34.34], [-0.08, 5.76, 33.4], [-8.19, 4.32, 32.44], [-1.66, 5.76, 32.23], [-2.53, 4.32, 31.27], [-8.86, 5.75, 30.24], [-5.2, 4.32, 48.48], [-4.66, 5.76, 47.49], [-3.46, 4.32, 46.73], [-5.8, 5.76, 46.04], [-6.86, 4.32, 45.21], [-3.24, 5.76, 44.32], [-5.48, 4.32, 43.71], [-4.59, 5.76, 42.82], [-3.68, 4.32, 41.93], [-5.92, 5.76, 41.36], [-6.83, 4.31, 40.46], [-3.26, 5.75, 39.57], [-5.5, 4.31, 39.0], [-4.59, 5.76, 38.1], [-3.68, 4.32, 37.2], [-5.92, 5.76, 36.64], [-6.83, 4.31, 35.74], [-3.35, 5.76, 34.8], [-5.71, 4.31, 34.05], [-4.63, 5.76, 33.55], [-4.08, 4.33, 32.26], [-6.29, 5.76, 30.43], [-7.59, 4.34, 30.44], [-2.94, 5.77, 30.14]], "largest_force_eV_per_A": 0.035}, "notes_on_the_results": {"warnings": ["The slab of CrN carries a field, by which its levels are put 0.17 eV higher at the interface than in its middle. The values are less sure for that.", "The joined cell has next to no gap in r²SCAN, so the offsets depend on how the states there are filled.", "The joined cell has rearranged, moving an atom of O in TiO₂ by 1.5 Å, and another search could end elsewhere."]}, "run_times": ["structure search with the learned potential PET-MAD and D3 (228 atoms): 373 s on 16 vCPUs (AMD EPYC).", "r²SCAN+rVV10 potentials and edges of a bulk crystal in our DFT code, 2 runs (4 to 6 atoms): 4 to 5 s each on 16 vCPUs (AMD EPYC).", "HSE06 band edges of a bulk crystal in our DFT code, 2 runs (4 to 6 atoms): 6 to 26 s each on 16 vCPUs (AMD EPYC, Intel Xeon).", "r²SCAN+rVV10 relaxation of a slab in our DFT code (228 atoms): 2,380 s on 60 vCPUs (AMD EPYC).", "r²SCAN+rVV10 single point of a slab in our DFT code (228 atoms): 782 s on 60 vCPUs (AMD EPYC).", "r²SCAN+rVV10 relaxation of a slab in our DFT code, 2 runs (96 to 132 atoms): 57 to 318 s each on 16 vCPUs (AMD EPYC).", "r²SCAN+rVV10 single point of a slab in our DFT code, 2 runs (96 to 132 atoms): 24 to 125 s each on 16 vCPUs (AMD EPYC)."]}